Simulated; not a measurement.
{"formula": "Ta3NiAl2N", "space_group": "Fd-3m", "property": "orbital make-up of the electronic states", "method": {"name": "r²SCAN, with Löwdin's projections of the states", "program": "our DFT code", "known_error": "In our tests on 61 crystals, our DFT code and VASP agreed within 0.05 eV on a centre and 1 point on a share nine times in ten, but another choice of orbitals often changes a share by 10 to 60% of itself, and typically moves a centre by 0.1 eV, or by 0.3 for an early metal's d and 0.7 for a metal's p."}, "notes": ["Our DFT code projects the states on free atoms' orbitals, made orthogonal by Löwdin's method, and our own script averages over energy, so counts and shares are approximate.", "A shell's centre is the mean energy of the middle 80% of its filled states, over all its element's atoms, and its marks are the means around their 10% and 90% points. Its count includes its share of the bonds, so a formally empty shell has one too.", "What a shell has below the lowest energy that is counted, as in the 2s bands of N, O and F, is left out, so its count can be short.", "Energies are from the Fermi level, and states are counted down to −12 eV. A shell may have gaps between its marks, so its centre is a mean and needn't be a level. Weight in a distant band can pull a mark far out, and the centre too.", "Densities of states are of both spins, and are converged to about 5%, except beside narrow peaks and in dips. Those at the Fermi level are averaged over about 0.1 eV, so beside a steep edge they take in its tail.", "The rest of the states lies in shells that aren't named, such as most elements' outer s, or in no orbital, as between the atoms. Most metals' empty p shells aren't projected on, so their neighbours' counts and shares take in part of that weight.", "These states are calculated without spin–orbit coupling, which would split Ta 5d."], "values": {"filled_shells": {"Ta 5d": {"electrons_per_atom": 3.9, "centre_eV": -2.97, "lower_mark_eV": -6.8, "upper_mark_eV": -0.5}, "Ni 3d": {"electrons_per_atom": 8.9, "centre_eV": -2.4, "lower_mark_eV": -3.7, "upper_mark_eV": -1.0}, "Al 3p": {"electrons_per_atom": 2.5, "centre_eV": -3.73, "lower_mark_eV": -7.6, "upper_mark_eV": -1.2}, "N 2p": {"electrons_per_atom": 4.0, "centre_eV": -6.6, "lower_mark_eV": -8.2, "upper_mark_eV": -4.2}}, "states_at_the_fermi_level_per_eV_per_atom": 0.42, "mean_states_per_eV_per_atom_in_ranges_from_the_fermi_level": {"−1.5 to 0 eV": 0.53, "−0.3 to 0 eV": 0.7, "0 to 0.3 eV": 0.39, "0 to 1.5 eV": 0.41}, "shares_at_the_fermi_level_percent": {"Ta 5d": 61, "Ni 3d": 21, "Al 3p": 8, "N 2p": 5, "the rest": 4}, "states_at_the_fermi_level_per_eV_per_atom_of_its_element": {"Ta 5d": 0.6, "Ni 3d": 0.63, "Al 3p": 0.11, "N 2p": 0.15}}, "structure": {"origin_choice": 2, "cell": {"a": 11.498}, "sites": [["Ta", "48f", 0.4379, 0.125, 0.125], ["Ni", "16c", 0, 0, 0], ["Al", "32e", 0.2075, 0.2075, 0.2075], ["N", "16d", 0.5, 0.5, 0.5]], "relaxed_in": "r²SCAN", "starting_structure": "a guess, made by putting other elements into another crystal's structure, and relaxing or resizing it with learned potentials"}, "ground_state": {"method": "r²SCAN", "program": "our DFT code", "energy_above_hull_meV_per_atom": 0, "magnetic_order": "none"}, "notes_on_the_results": {"notes": ["Within 1.5 eV of the Fermi level the density of states, per eV and atom and averaged over about 0.1 eV, is highest (0.74) at −0.20 eV. It stays above half of that from −0.38 to +0.28 eV. Within 1.5 eV of the Fermi level it is lowest (0.28) at −0.45 eV."]}, "run_times": {"this_property": ["Our DFT code, r²SCAN single point with density of states (28 atoms, 6×6×6 k-mesh, 10×10×10 k-mesh for the density of states): 41 s on 16 vCPUs (Intel Xeon)."]}}